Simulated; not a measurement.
{"series": "Local modes of C_S–v_S in bulk 2H-WS₂, by charge", "what_changes": "the charge", "about": "These values are gathered from the members' own records, and the series may have further members that aren't given here. A pair of members is compared in the methods that have both. The methods disagree on it if two put it in opposite orders, each by more than any stated margin, and it's otherwise too close to tell if one is within that margin. Signs are counted likewise. A percentage is null where the mean size is within the margin. Agreement between methods doesn't show that they're right.", "quantities": [{"quantity": "the harmonic wavenumber of the highest local vibrational mode of the defect's light atoms and their neighbours, in cm⁻¹", "methods_and_checks": ["Plane-wave PAW DFT in VASP, by finite displacements, in cells of 64 to 224 sites. Each method relaxes the defect itself, on one fixed lattice. A mode counts as local only outside the host's phonon bands, so a defect with none may still vibrate faster than one whose mode lies in a gap between them. Another method's value is for the mode that is highest in r²SCAN, though it may not be that method's own highest. It's r²SCAN's value times their ratio, which may be from a smaller cell or fewer k-points. A small v is a vacancy. For modes of heavier atoms, r²SCAN passed a check against 45 measured lines in semiconductors, with none in an oxide. It found no mode for one. Its harmonic values of the rest were 2.0% off on average and 9% at worst, and its changes between defects in one host were 8% off, with the right sign in 269 of the 270 that were over 3%. HSE06 was about 2% off, and PBEsol and RPBE 3 to 4% too low."], "members": [{"member": "-1", "note": "In r²SCAN it lies 73% above the host's phonon bands. The light atom with the largest share is C (96%), which is nearest to W at 1.96 Å and W at 1.97 Å.", "r²SCAN": 776.0, "HSE06": 784.0, "PBEsol": 764.0, "RPBE": 760.0}, {"member": "0", "note": "In r²SCAN it lies 75% above the host's phonon bands. The light atom with the largest share is C (96%), which is nearest to W at 1.96 Å and W at 1.97 Å.", "r²SCAN": 785.0, "HSE06": 792.0, "PBEsol": 766.0, "RPBE": 761.0}], "agreement": {"margin": 10.0, "all methods": {"on_each_member's_sign": {"agree": 2, "disagree": 0}, "on_each_pair's_order": {"agree": 0, "disagree": 0, "too_close_to_tell": 1}}, "HSE06 against r²SCAN": {"on_each_member's_sign": {"agree": 2, "disagree": 0}, "on_each_pair's_order": {"agree": 0, "disagree": 0, "too_close_to_tell": 1}, "mean_difference": 7.5, "mean_absolute_difference_as_percent_of_the_mean_size": 1.0, "mean_absolute_difference_in_changes_between_members_as_percent_of_their_mean_size": null}, "PBEsol against r²SCAN": {"on_each_member's_sign": {"agree": 2, "disagree": 0}, "on_each_pair's_order": {"agree": 0, "disagree": 0, "too_close_to_tell": 1}, "mean_difference": -15.5, "mean_absolute_difference_as_percent_of_the_mean_size": 2.0, "mean_absolute_difference_in_changes_between_members_as_percent_of_their_mean_size": null}, "RPBE against r²SCAN": {"on_each_member's_sign": {"agree": 2, "disagree": 0}, "on_each_pair's_order": {"agree": 0, "disagree": 0, "too_close_to_tell": 1}, "mean_difference": -20.0, "mean_absolute_difference_as_percent_of_the_mean_size": 2.6, "mean_absolute_difference_in_changes_between_members_as_percent_of_their_mean_size": null}}}]}